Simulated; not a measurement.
{"formula": "V11Fe", "space_group": "Immm", "property": "magnetocrystalline anisotropy and orbital moments", "method": {"name": "r²SCAN with spin–orbit coupling, in the projected form, by second variation, summed by tetrahedra", "program": "dft", "known_error": "On 20 ferromagnetic metals in our tests, given their measured structures and orders, it had the measured easy direction for 16 and the anisotropy constant within a factor of two for 10, but another order can reverse its sign. r²SCAN has no unique form for spins that can tilt. On 60 random magnets with small cells, in the DFT code but with smearing, older PAW data and coarser k-meshes, the spin–orbit part in its multicollinear form, which we trust less, differed from the projected form's by a median of 21%, and had the other sign for 6. In the projected form, second variation came within 10% of self-consistent runs for 56 of the 58 of those that had both."}, "notes": ["The anisotropy is for 0 K, and includes the dipolar energy. We haven't tested the orbital moments against measurements.", "The remaining notes are on the crystal's structure and ground state.", "r²SCAN can give a metal moments that are too large, or that the real one lacks, and can choose the wrong order."], "structure": {"cell": {"a": 4.189, "b": 5.949, "c": 12.594}, "sites": [["V", "2a", 0, 0, 0], ["V", "4h", 0, 0.2441, 0.5], ["V", "4i", 0, 0, 0.3306], ["V", "4j", 0.5, 0, 0.1657], ["V", "8l", 0, 0.253, 0.164], ["Fe", "2d", 0.5, 0, 0.5]], "relaxed_in": "r²SCAN", "starting_structure": "a guess, made by putting other elements into another crystal's structure, and relaxing or resizing it with learned potentials"}, "values": {"anisotropy_constant_MJ_per_m3": 0.012, "anisotropy_energy_meV_per_magnetic_atom": 0.0024, "easy_axis": "b", "hard_axis": "a", "direction_is_clear_of_the_k_point_error": true, "spin_magnetisation_T": 0.17, "orbital_moments_μB": {"spins along b": {"V1": -0.003, "V2": -0.015, "V4": -0.013, "V5": -0.009, "Fe": 0.03}, "spins along c": {"V1": -0.002, "V2": -0.016, "V4": -0.013, "V5": -0.007, "Fe": 0.031}}}, "ground_state": {"method": "r²SCAN", "program": "dft", "energy_above_hull_meV_per_atom": null, "magnetic_order": "ferrimagnetic"}, "notes_on_the_results": {"notes": ["In the calculated order, spins are opposed in all of the Fe–V2 pairs at 2.55 Å and in none of the V2–V4 pairs at 2.58 Å. An element's sites are numbered as they come in the structure. The real crystal's pattern can be another.", "Spin–orbit coupling is added to the collinear state by second variation. In r²SCAN the spin moments within atomic spheres are V1 −0.53, V2 0.74, V3 −0.37, V4 0.70, V5 0.38, Fe −1.63 μB. The magnetic atoms are taken to be those of V2, V4 and Fe.", "The easiest direction is b. Spins along c cost 0.0024 meV per magnetic atom more, and along a, the hardest, 0.0084. The barrier between the first two is K = 0.0123 MJ/m³, to within about 0.0027 from the k-points and how they are summed.", "In meV per magnetic atom, the energy along c less that along b is made of +0.0026 from spin–orbit coupling in second variation with smearing, +0.0005 from removing the smearing and −0.0006 from the dipolar fields between the atoms (without a sample's shape). Half the change in each element's spin–orbit energy is V −0.0001, Fe +0.0026. That splits what two elements cause together equally between them, and would add up to the first part if second order were exact.", "Orbital moments are means over a site's atoms, projected on orthogonalised (Löwdin) atomic orbitals, in second variation, and positive where parallel to the atom's spin.", "The anisotropy field 2|K|/M would be 0.182 T and the hardness 0.73, but no field, magnetic hardness or energy product is given as a value where μ₀M is under 0.2 T.", "The dipolar part is summed over the spin density of the run without spin–orbit coupling. It leaves out each atom's field on itself, taking an atom to be all the points that lie nearest to it.", "In its projected form, r²SCAN sees the spin density only along the direction that is being tested, so a tilt of the spins away from that direction has no exchange field.", "The finest k-mesh has 1,944 points. The directions' energies are summed on it by tetrahedra, which have no smearing but converge more slowly with the k-mesh. The density, the spin and orbital moments and the elements' shares have a Gaussian smearing of 0.1 eV. The PAW data and the cutoff, of 561 eV, are the defaults of the DFT code.", "The remaining notes are on the crystal's structure and ground state.", "The energy above the hull isn't given."]}, "run_times": {"this_property": ["r²SCAN single point (12 atoms, 243 k-points, spin-polarised): 38 s on 4 vCPUs (Intel Xeon).", "NumPy and SciPy, dipolar sum over the spin density: 5 s on 4 vCPUs (Intel Xeon).", "r²SCAN single point with force-theorem magnetic anisotropy, continued from the converged state (12 atoms, 243 k-points, 1,944-point k-mesh for the non-self-consistent bands, spin-polarised): 5.0 min on 4 vCPUs (Intel Xeon).", "Together these used 23 vCPU-minutes."]}}